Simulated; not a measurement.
{"property": "nucleation of a metal on a surface: a small cluster, flat against heaped", "metal": "Nb", "atoms": 3, "substrate": "α-cristobalite SiO₂(101) with 4.9 single silanols per nm²", "series": ["Nb clusters on α-cristobalite SiO₂(101) with 4.9 single silanols per nm², by the number of atoms", "Clusters of 3 atoms on α-cristobalite SiO₂(101) with 4.9 single silanols per nm², by the metal", "Clusters of 3 Nb atoms, by the substrate"], "slab": "The slab was cut from the bulk crystal, with two sheets of tetrahedra. Its lowest layers are held at the bulk's places, and their cut bonds are capped with H. Its top was annealed with the learned potential PET-MAD-S 1.6, and r²SCAN+rVV10 then chose among several forms. Its cell has 112 atoms.", "method": "Plane-wave PAW DFT, with a dipole correction, a 2×2 k-mesh and 0.03 eV of Gaussian smearing, from which the energies are extrapolated to none. r²SCAN+rVV10 (cutoff 570 eV) chose the structures. PBEsol (510 eV) and rev-vdW-DF2 (510 eV) relaxed those again wherever they give a value, with no wider search. All are on r²SCAN+rVV10's lattice. In the DFT code each final energy had a search for lower electronic states with collinear spins, which doesn't try every magnetic order. There is no spin–orbit, zero-point or thermal term, and no vibrations were calculated. The free atom is in each method's lowest state, which needn't be the real atom's.", "search": "The learned potentials PET-MAD-S v1.6.0 and PET-OMat-S v1.0.0 (with D3) and a third one relaxed 390 random, grown and altered starts, and any that split or came within 4.3 Å of its periodic image was dropped. r²SCAN+rVV10 at 450 eV on a 1×1 k-mesh shifted off Γ began to relax 20 of their low structures, and went on with 9, of which 3 had the full settings. A potential also chose some of the relaxations' steps, but every structure here ends on DFT's own forces (at most 0.06 eV/Å, or 0.08 in the other relaxed methods).", "definitions": "A cluster is heaped if an atom sits on top of others, or stands over 1.2 Å above one and clearly further from the slab, so an upright one counts. Any other is called flat, and can be tilted, puckered or even three-dimensional. Either may be a saddle. One under which a bond of the slab has parted counts apart, as reacted. Reactions, alloying and defects weren't searched for. But for their difference, the energies are of the lower of flat and heaped, and a positive binding is a gain.", "known_errors": "This method missed our own marks against measurements. In r²SCAN+rVV10, dimers' binding on metals had a median error of 47% (0.09 eV; always guessing the measured median gives 34%), too strong in 6 of 14, with the right sign in 10 of 11 changes over 0.1 eV. Lone atoms' binding, nearly all on metals, had a median error of 26% (0.53 eV; always guessing the measured median gives 15%), too strong in 21 of 26, with the right sign in 48 of 62 changes over 0.1 eV. Whether the flat cluster of six is the lower gave the observed wetting in 50 of 59 pairs, and wrongly said 'wets' in 9 and 'does not wet' in 0, while guessing that metals alone are wetted gets 50. No nitride, silica or passivated face was among these. A search of twice the effort from another seed, on 25 random pairs of this sort, ended over 0.1 eV lower for 8 of 129 structures and as much higher for 1 (by at most 1.2 eV, or 11% of that one's binding against free atoms). It found 6 forms that the first hadn't, and missed 3. With a denser mesh (and a metal one layer thicker) or a wider sheet, the binding per atom of 12 clusters of four against free atoms moved by at most 0.09 eV (2%). Heaped less flat moved by at most 0.11 eV (10% of its mean size), but for one case whose new search missed the lowest heap, by 2.0 eV.", "doubts": ["Some of these results are doubtful; see the notes after them."], "energies_eV": {"heaped less flat, for the whole cluster (positive if flat is lower)": {"r²SCAN+rVV10": 0.72, "PBEsol": 0.79, "rev-vdW-DF2": 0.57}, "binding per atom, against lone adatoms": {"r²SCAN+rVV10": 2.17, "PBEsol": 3.1, "rev-vdW-DF2": 2.85}, "binding of the last atom, against a lone adatom": {"r²SCAN+rVV10": 3.28, "PBEsol": 4.41, "rev-vdW-DF2": 4.15}, "energy per atom over the bulk metal": {"r²SCAN+rVV10": 3.55, "PBEsol": 3.56, "rev-vdW-DF2": 3.46}, "binding per atom, against free atoms": {"r²SCAN+rVV10": 3.21, "PBEsol": 4.15, "rev-vdW-DF2": 3.89}}, "agreement_on_the_sign": {"heaped less flat, for the whole cluster (positive if flat is lower)": "all 3 methods agree", "binding per atom, against lone adatoms": "all 3 methods agree"}, "reacted_over_the_lowest_intact_in_r²SCAN+rVV10_eV": -4.22, "structures_in_r²SCAN+rVV10": {"surface_cell_ang": [[12.86, 0.0], [-2.05, 12.69]], "flat": {"shape": "planar", "raised_atoms": 0, "distances_between_neighbours_ang": [2.37, 2.4, 2.46], "each_atom's_nearest_in_the_slab_ang": ["O 2.47, O 2.54, H 2.64", "O 2.21", "O 2.18"], "heights_over_the_clean_slab's_highest_atom_but_H_ang": [0.69, 1.39, 0.81], "largest_move_of_a_slab_atom_but_H_ang": 1.14, "bader_charge_e": 1.13, "atoms'_Hirshfeld_moments_muB": [0.4, 0.5, 0.1], "moment_of_the_cell_muB": 1.0, "highest_filled_and_lowest_empty_level_on_the_mesh_from_the_vacuum_eV": [-3.76, -2.74], "binding_within_the_cluster_lifted_off_and_frozen_eV": 7.11, "binding_of_that_frozen_cluster_to_the_slab_eV": 2.53, "distance_to_its_periodic_image_ang": 10.4, "atoms_from_its_middle_ang": ["Nb 0.94 -1.00 -0.27", "Nb -1.23 -0.38 0.43", "Nb 0.29 1.38 -0.16"], "nearest_slab_atoms_ang": ["O 0.03 1.77 -2.29", "O -2.59 -0.55 -1.30", "O 1.23 -1.54 -2.67", "O 2.34 -3.04 -0.87", "Si -1.38 0.63 -2.04", "H -0.99 -2.68 -0.93", "H -2.62 -1.44 -1.69", "Si 2.56 -2.45 -2.39", "H 2.15 -3.98 -0.77"]}, "heaped": {"shape": "planar", "raised_atoms": 2, "distances_between_neighbours_ang": [2.21, 2.35, 2.51], "each_atom's_nearest_in_the_slab_ang": ["H 3.45", "H 2.51", "O 2.31, O 2.32, H 2.55"], "heights_over_the_clean_slab's_highest_atom_but_H_ang": [3.14, 2.39, 0.8], "largest_move_of_a_slab_atom_but_H_ang": 0.29, "bader_charge_e": 0.28, "atoms'_Hirshfeld_moments_muB": [-0.7, 0.8, 0.8], "moment_of_the_cell_muB": 1.0, "highest_filled_and_lowest_empty_level_on_the_mesh_from_the_vacuum_eV": [-3.45, -2.4], "binding_within_the_cluster_lifted_off_and_frozen_eV": 7.22, "binding_of_that_frozen_cluster_to_the_slab_eV": 1.7, "distance_to_its_periodic_image_ang": 10.8, "atoms_from_its_middle_ang": ["Nb 0.73 0.10 1.03", "Nb -1.33 -0.18 0.28", "Nb 0.60 0.09 -1.31"], "nearest_slab_atoms_ang": ["O 1.52 2.08 -2.04", "O 1.81 -1.60 -2.35", "H -1.59 1.33 -1.72", "H 1.52 2.59 -1.22", "H 2.69 -1.72 -1.96", "O -1.32 -0.30 -3.96", "O -2.01 1.86 -2.49"]}, "reacted": {"shape": "planar", "distances_between_neighbours_ang": [2.28, 2.56, 2.57], "each_atom's_nearest_in_the_slab_ang": ["H 1.87, H 1.96, O 2.33", "O 1.96, O 1.99", "H 1.89, H 1.96"], "heights_over_the_clean_slab's_highest_atom_but_H_ang": [1.57, 0.7, 3.06], "slab_bonds_parted": {"H–O": 2}, "largest_move_of_a_slab_atom_but_H_ang": 0.37, "bader_charge_e": 2.46, "atoms'_Hirshfeld_moments_muB": [-0.3, 0.5, 0.7], "moment_of_the_cell_muB": 1.0, "highest_filled_and_lowest_empty_level_on_the_mesh_from_the_vacuum_eV": [-3.76, -2.57], "distance_to_its_periodic_image_ang": 10.5, "atoms_from_its_middle_ang": ["Nb 1.32 0.34 -0.20", "Nb -1.08 0.08 -1.08", "Nb -0.24 -0.42 1.28"], "nearest_slab_atoms_ang": ["H 1.61 -1.03 1.03", "H 0.52 1.31 1.29", "O -1.21 -1.62 -2.06", "O -1.12 1.98 -1.64", "O 2.49 -1.05 -1.66", "H 2.35 -2.00 -1.54", "Si -0.95 2.66 -3.08", "H -4.25 1.14 -1.39", "Si -1.15 -2.20 -3.55", "O 1.50 0.39 -3.60"]}}, "lone_adatom": {"binding_against_the_free_atom_eV": {"r²SCAN+rVV10": 1.04, "PBEsol": 1.04, "rev-vdW-DF2": 1.04}, "in_r²SCAN+rVV10": {"each_atom's_nearest_in_the_slab_ang": ["O 2.27"], "heights_over_the_clean_slab's_highest_atom_but_H_ang": [1.23], "largest_move_of_a_slab_atom_but_H_ang": 0.46, "bader_charge_e": 0.2, "atoms'_Hirshfeld_moments_muB": [4.4], "moment_of_the_cell_muB": 5.0, "highest_filled_and_lowest_empty_level_on_the_mesh_from_the_vacuum_eV": [-3.75, -2.31]}}, "free_atom's_unpaired_electrons": {"r²SCAN+rVV10": 5.0, "PBEsol": 5.0, "rev-vdW-DF2": 5.0, "HSE06+D3(BJ)": 5.0}, "bulk_metal_cohesive_energy_eV": {"r²SCAN+rVV10": 6.76, "PBEsol": 7.7, "rev-vdW-DF2": 7.34}, "clean_slab_in_r²SCAN+rVV10": {"band_edges_from_the_vacuum_on_a_2x2_mesh_through_Gamma_eV": [-8.31, -1.59]}, "other_runs": "Those of the lone adatom, the clean slab and the other references are in this pair's record of two atoms, and each smaller cluster's in its own.", "notes_on_the_results": {"doubts": ["Under the flat cluster, a slab atom over 4.5 Å away moved by 0.4 Å, so its energy may include a change of the surface itself.", "With 1, 2 and 3 Nb a reacted structure lies lower in r²SCAN+rVV10, so the intact ones that the energies use are only metastable.", "The program questioned the state or energy of the free atom in PBEsol (fractionally_occupied_shell) and the free atom in rev-vdW-DF2 (fractionally_occupied_shell)."]}, "run_times": ["relaxations with a learned potential, and not DFT, 4 runs (115 atoms): 1 to 36 s each on one shared H100.", "search for a cluster's structures on the learned potential PET-MAD-S v1.6.0 (115 atoms): 1,446 s on 8 vCPUs (AMD EPYC).", "search for a cluster's structures on the learned potential PET-OMat-S v1.0.0 (115 atoms): 1,330 s on 8 vCPUs (AMD EPYC).", "r²SCAN+rVV10 points of a first look at a cluster, in the DFT code, 13 runs (115 atoms): 203 to 567 s each on 8 vCPUs (AMD EPYC, AMD EPYC 9755, Intel Xeon).", "r²SCAN+rVV10 points of a first look at a cluster (first steps chosen on PET-MAD-S v1.6.0, corrected to them), in the DFT code, 3 runs (115 atoms): 315 to 558 s each on 8 vCPUs (AMD EPYC 9755, Intel Xeon).", "r²SCAN+rVV10 points of a first look at a cluster (first steps chosen on PET-OMat-S v1.0.0, corrected to them), in the DFT code, 4 runs (115 atoms): 306 to 599 s each on 8 vCPUs (AMD EPYC, Intel Xeon).", "r²SCAN+rVV10 points that relax a cluster, in the DFT code, 8 runs (115 atoms): 342 to 3,607 s each on 8 vCPUs (AMD EPYC, Intel Xeon).", "r²SCAN+rVV10 points that relax a cluster (first steps chosen on PET-MAD-S v1.6.0, corrected to them), in the DFT code (115 atoms): 731 s on 8 vCPUs (Intel Xeon).", "r²SCAN+rVV10 points that relax a cluster, with the search for lower states, in the DFT code, 3 runs (115 atoms): 620 to 1,100 s each on 16 vCPUs (AMD EPYC, Intel Xeon).", "PBEsol points that relax a cluster, with the search for lower states, in the DFT code, 2 runs (115 atoms): 715 to 725 s each on 16 vCPUs (Intel Xeon).", "rev-vdW-DF2 points that relax a cluster, with the search for lower states, in the DFT code, 2 runs (115 atoms): 389 to 1,152 s each on 16 vCPUs (AMD EPYC, Intel Xeon).", "r²SCAN+rVV10 single points of a cluster lifted off its slab, with the search for lower states, in the DFT code, 2 runs (3 atoms): 157 to 224 s each on 8 vCPUs (AMD EPYC 9755)."]}